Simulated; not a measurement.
{"material": "Pm-3m ScF₃(100) on I-42m Cu₂HgGeS₄(001)", "family": "junctions of semiconductors and insulators", "design": {"substrate": "Cu2HgGeS4", "film": "ScF3", "fit": 1}, "method": "One abrupt interface between two stoichiometric slabs in vacuum, at 0 K, with the film strained to the substrate. Indices are on the axes of each space group's standard setting. Each crystal was relaxed beforehand in r²SCAN+rVV10 in VASP. The learned potential PET-MAD ranked its faces and endings, and with D3 chose the arrangement, and but for magnetic metals and some other magnets set the film's thinning and inner displacements and each slab's far face, which DFT holds as they are. r²SCAN+rVV10 in our DFT code (PAW, 480 eV, dipole correction) relaxed up to 6 Å on each side of the interface, and the same atoms of each slab alone, for up to three pairs of endings. The values are those of the pair with the highest work of separation less the cost of its two cuts, which is the potential's less what the bare slabs gain in DFT. Band edges are those of the unstrained bulk crystals in HSE06, plus any spin–orbit shift from r²SCAN in VASP, lined up by the atoms' potentials in each slab's middle, and followed to the interface along any field there.", "check_against_measurements": {"summary": "The valence offsets were compared with published measurements on 103 pairs, whatever face was measured, and the conduction offsets on 40, many of them derived from measured gaps. They were 0.91 and 0.93 eV off (root mean square). Half of the valence offsets were within 0.38 eV, but 19 missed by over 1 eV, and the worst by 3.9 eV. Sorted afterwards, those with a face that is said to be made neutral by a partly filled plane, or with a warning of a field, did no better than predicting no change, and those with a gap of over 6 eV were about 1.2 eV off. The work and the dipole are unchecked. About a fifth of the library was added after this comparison: most of its magnets, ordered alloys and semimetals, every crystal of over 24 atoms, and those with Pr, Nd or a noble gas.", "properties": {"valence offset": {"bar": "missed, with a mean error in a change of 0.92 eV, against a bar of 0.35 and 1.76 for predicting no change", "least_change_taken_as_resolved": "0.95 eV"}, "conduction offset": {"bar": "missed, with a mean error in a change of 0.70 eV, against a bar of 0.35 and 1.42 for predicting no change", "least_change_taken_as_resolved": "0.95 eV"}}}, "warnings": ["Spin–orbit coupling may close or invert Cu₂HgGeS₄'s gap, which these edges don't allow for, so they may be out by a few tenths of an eV.", "Nothing tests how far the two crystals would react in time, or whether this interface could be grown. Other faces, endings or oxygen contents can give very different values."], "caution": "Some of these results are doubtful; see the notes after them.", "substrate": {"formula": "Cu2HgGeS4", "space_group": "I-42m", "lattice_lengths_A": [5.491, 5.491, 10.44], "face": "(001)", "cells_in_the_ending": 1, "outer_planes_before_relaxing": "Cu, S₂ at 1.2 Å, HgGe at 2.6 Å (the cut goes through a plane of Cu₂, and leaves it partly filled, with Cu)", "on_the_relaxed_bare_face": "each element's outermost atom lies at a depth of 0.0 Å for Cu, 0.1 Å for S, 1.5 Å for Hg and 1.6 Å for Ge", "hse06_gap_eV": 1.08, "r2scan_rvv10_gap_without_spin_orbit_coupling_eV": 0.31, "spin_orbit_coupling_included": true, "bare_ionisation_energy_eV": 5.49, "bare_electron_affinity_eV": 4.41}, "film": {"formula": "ScF3", "space_group": "Pm-3m", "lattice_lengths_A": [4.032, 4.032, 4.032], "face": "(100)", "cells_in_the_ending": 2, "outer_planes_before_relaxing": "F, Sc₂F₄ at 2.0 Å", "on_the_relaxed_bare_face": "each element's outermost atom lies at a depth of 0.0 Å for F and 1.8 Å for Sc", "note": "The lattice lengths are the unstrained crystal's, and the bare levels the strained film's.", "hse06_gap_eV": 8.79, "r2scan_rvv10_gap_without_spin_orbit_coupling_eV": 6.98, "spin_orbit_coupling_included": false, "bare_ionisation_energy_eV": 12.27, "bare_electron_affinity_eV": 3.48}, "fit": "2 cells of ScF₃(100) on 1 of Cu₂HgGeS₄(001), with [01-1] along [100], in 30.2 Å² and 80 atoms; the film is strained by −3.7% and −3.7% in the plane and +0.5% along its normal", "values": {"valence_offset_eV": -6.45, "conduction_offset_eV": 1.26, "work_of_separation_J_per_m2": 0.39, "shortest_distance_across_A": 2.29, "interface_dipole_eV": 0.33, "alignment": "straddling (type I), with the lower conduction edge in Cu₂HgGeS₄ and the higher valence edge in Cu₂HgGeS₄"}, "standard_errors": {}, "definitions": {"valence_offset_eV": "The film's valence edge less the substrate's.", "conduction_offset_eV": "The film's conduction edge less the substrate's.", "work_of_separation_J_per_m2": "The energy to part the interface into two relaxed slabs, with the film still strained.", "shortest_distance_across_A": "The shortest distance between an atom of the substrate and one of the film.", "interface_dipole_eV": "How far joining raises the film's levels against the substrate's, from where a common vacuum level puts them."}, "search": ["the learned potential PET-MAD, with D3's dispersion, relaxed 32 placings, and has a work of separation of 0.51 J/m² for this one", "Cu₂HgGeS₄ ends, before relaxing and in one cell of its face, in Cu, S₂ at 1.2 Å, HgGe at 2.6 Å (the cut goes through a plane of Cu₂, and leaves it partly filled, with Cu)", "ScF₃(100) is made neutral by a partly filled outer plane, and ends, before relaxing and in 2 cells of its face, in F, Sc₂F₄ at 2.0 Å"], "other_endings": [], "bonding": "shortest distance across 2.29 Å (F–Cu, the film's atom first); contacts within 1.17 times their covalent radii and 0.7 Å of both atoms' shortest: none", "structure": {"cell_A": [[5.491, 0.0, 0.0], [0.0, 5.491, 0.0], [0.0, 0.0, 60.48]], "symbols": "Cu S S Hg Ge S S Cu Cu S S Hg Ge S S Cu Cu S S Hg Ge S S Cu Cu S S Hg Ge S S Cu Cu S S Hg Ge S S Cu F Sc F F Sc F F F F Sc F F Sc F F F F Sc F F Sc F F F F Sc F F Sc F F F F Sc F F Sc F F F", "substrate_atoms": 40, "positions_from_the_learned_potential_A": [[0.0, 2.76, 7.47], [3.84, 1.44, 7.6], [1.67, 4.07, 7.6], [5.49, 5.49, 8.94], [2.75, 2.75, 9.06], [1.49, 1.5, 10.46], [4.0, 3.99, 10.46], [2.75, 5.49, 11.63], [0.0, 2.74, 11.64], [1.24, 4.26, 12.83], [4.26, 1.24, 12.83], [2.75, 2.75, 14.25], [0.0, 0.0, 14.25], [4.26, 4.26, 15.66], [1.24, 1.24, 15.66], [0.0, 2.75, 16.86], [2.75, 0.0, 16.86], [3.98, 1.51, 18.05], [1.51, 3.98, 18.05], [0.0, 0.0, 19.47], [2.75, 2.75, 19.47], [1.51, 1.51, 20.88], [3.98, 3.98, 20.88], [2.75, 0.0, 22.08], [0.0, 2.75, 22.08], [1.24, 4.26, 23.27], [4.26, 1.24, 23.27], [2.75, 2.75, 24.69], [0.0, 0.0, 24.69], [4.26, 4.26, 26.1], [1.24, 1.24, 26.1], [5.49, 2.74, 27.3], [2.75, 0.0, 27.31], [4.01, 1.49, 28.48], [1.48, 4.0, 28.47], [0.01, 5.47, 30.06], [2.73, 2.74, 29.85], [1.67, 1.45, 31.3], [3.79, 4.06, 31.32], [5.36, 2.62, 31.58], [2.39, 3.93, 53.01], [2.29, 3.78, 51.19], [3.37, 5.49, 50.94], [0.55, 4.85, 51.12], [5.04, 1.02, 50.85], [1.18, 2.06, 51.21], [3.99, 2.66, 51.09], [2.28, 3.73, 48.97], [5.13, 1.05, 48.93], [2.31, 3.76, 46.93], [3.69, 5.13, 46.93], [0.94, 5.13, 46.93], [5.06, 1.01, 46.93], [0.94, 2.38, 46.93], [3.69, 2.38, 46.93], [2.31, 3.76, 44.91], [5.06, 1.01, 44.91], [2.31, 3.76, 42.88], [3.69, 5.13, 42.88], [0.94, 5.13, 42.88], [5.06, 1.01, 42.88], [0.94, 2.38, 42.88], [3.69, 2.38, 42.88], [2.31, 3.76, 40.86], [5.06, 1.01, 40.86], [2.31, 3.76, 38.83], [3.69, 5.13, 38.83], [0.94, 5.13, 38.83], [5.06, 1.01, 38.83], [0.94, 2.38, 38.83], [3.69, 2.38, 38.83], [2.14, 3.83, 36.78], [5.17, 0.95, 36.77], [2.29, 3.65, 34.88], [4.0, 4.63, 34.79], [1.22, 5.26, 34.43], [5.02, 0.89, 34.73], [0.66, 2.57, 34.56], [3.31, 1.96, 35.02], [4.59, 1.05, 32.88]], "relaxed_positions_A": [[0.0, 2.76, 7.47], [3.84, 1.44, 7.6], [1.67, 4.07, 7.6], [5.49, 5.49, 8.94], [2.75, 2.75, 9.06], [1.49, 1.5, 10.46], [4.0, 3.99, 10.46], [2.75, 5.49, 11.63], [0.0, 2.74, 11.64], [1.24, 4.26, 12.83], [4.26, 1.24, 12.83], [2.75, 2.75, 14.25], [0.0, 0.0, 14.25], [4.26, 4.26, 15.66], [1.24, 1.24, 15.66], [0.0, 2.75, 16.86], [2.75, 0.0, 16.86], [3.98, 1.51, 18.05], [1.51, 3.98, 18.05], [0.0, 0.0, 19.47], [2.75, 2.75, 19.47], [1.51, 1.51, 20.88], [3.98, 3.98, 20.88], [2.75, 0.0, 22.08], [0.0, 2.75, 22.08], [1.24, 4.26, 23.27], [4.26, 1.24, 23.27], [2.75, 2.75, 24.69], [0.0, 0.0, 24.69], [4.26, 4.26, 26.1], [1.24, 1.24, 26.1], [5.49, 2.74, 27.3], [2.75, 0.0, 27.31], [4.0, 1.5, 28.51], [1.49, 4.0, 28.49], [0.0, 5.46, 30.03], [2.73, 2.74, 29.89], [1.63, 1.47, 31.34], [3.75, 4.08, 31.39], [5.41, 2.74, 31.53], [2.39, 3.9, 52.84], [2.3, 3.74, 51.02], [3.38, 5.46, 50.77], [0.56, 4.82, 50.95], [5.05, 0.99, 50.68], [1.19, 2.02, 51.04], [4.0, 2.62, 50.92], [2.28, 3.7, 48.8], [5.13, 1.02, 48.76], [2.32, 3.72, 46.76], [3.69, 5.1, 46.76], [0.95, 5.1, 46.76], [5.06, 0.98, 46.76], [0.95, 2.35, 46.76], [3.69, 2.35, 46.76], [2.32, 3.72, 44.74], [5.06, 0.98, 44.74], [2.32, 3.72, 42.71], [3.69, 5.1, 42.71], [0.95, 5.1, 42.71], [5.06, 0.98, 42.71], [0.95, 2.35, 42.71], [3.69, 2.35, 42.71], [2.32, 3.72, 40.69], [5.06, 0.98, 40.69], [2.32, 3.72, 38.66], [3.69, 5.1, 38.66], [0.95, 5.1, 38.66], [5.06, 0.98, 38.66], [0.95, 2.35, 38.66], [3.69, 2.35, 38.66], [2.18, 3.79, 36.62], [5.19, 0.92, 36.65], [2.35, 3.62, 34.68], [4.05, 4.61, 34.76], [1.27, 5.26, 34.34], [5.05, 0.87, 34.61], [0.67, 2.57, 34.52], [3.33, 1.93, 34.94], [4.58, 1.02, 32.79]], "largest_force_eV_per_A": 0.059}, "notes_on_the_results": {"known_limit": "Our DFT code often warns that a k-mesh, which is shifted off Γ, lacks the crystal's symmetry. For 107 bulk crystals with that warning, the HSE06 gaps were within 0.1 eV of VASP's. Its effect on the slabs is untested. ", "warnings": ["Cu₂HgGeS₄'s bare levels, and so the dipole, are those of its partly filled plane, and may be far from a real surface's. So may the line-up, where the crystals hardly bond.", "In the slab of ScF₃, the elements' potentials have shifted from the bulk's by amounts that differ by 0.84 eV, and their mean places its edges.", "ScF₃'s bare levels, and so the dipole, are those of its partly filled plane, and may be far from a real surface's. So may the line-up, where the crystals hardly bond."]}, "run_times": ["structure search with the learned potential PET-MAD and D3 (80 atoms): 179 s on 16 vCPUs (AMD EPYC).", "r²SCAN+rVV10 potentials and edges of a bulk crystal in our DFT code, 2 runs (4 to 8 atoms): 6 s each on 16 vCPUs (AMD EPYC).", "HSE06 band edges of a bulk crystal in our DFT code, 2 runs (4 to 8 atoms): 5 to 14 s each on 16 vCPUs (AMD EPYC).", "r²SCAN+rVV10 relaxation of a slab in our DFT code, 3 runs (40 to 80 atoms): 87 to 727 s each on 16 vCPUs (Intel Xeon).", "r²SCAN+rVV10 single point of a slab in our DFT code, 3 runs (40 to 80 atoms): 23 to 92 s each on 16 vCPUs (Intel Xeon)."]}